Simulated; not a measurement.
{"formula": "K5CuPoO2", "space_group": "P4/mmm", "property": "effective masses", "method": {"name": "r²SCAN+rVV10 without spin–orbit coupling or phonons, as the bare bands' conductivity masses, averaged over each edge's carriers at 300 K", "program": "The DFT code and BoltzTraP2 26.3.1"}, "notes": ["A carrier's mass is the harmonic mean over directions.", "The distance to the next band is the least at one k-point, among the states within 0.1 eV of the edge.", "Spin–orbit coupling on its heavy atoms can change the masses markedly.", "The remaining notes are on the crystal's structure and ground state.", "Nearly all the compounds of Po from which the hull is built are copies of like elements' compounds, so a missing competing phase is likelier than usual.", "r²SCAN+rVV10 puts Cu's and Ag's filled d levels too high, so such a compound's gap is typically 0.6 to 1.1 eV too narrow, and can close."], "caution": "Some of these results are doubtful; see the notes after them.", "structure": {"cell": {"a": 5.38, "c": 8.927}, "sites": [["K", "1a", 0, 0, 0], ["K", "4i", 0, 0.5, 0.2714], ["Cu", "1b", 0, 0, 0.5], ["Po", "1c", 0.5, 0.5, 0], ["O", "2g", 0, 0, 0.3004]], "relaxed_in": "r²SCAN+rVV10", "starting_structure": "a guess, made by putting other elements into another crystal's structure, with its cell estimated from like compounds, by learned potentials and a fit to DFT's volumes"}, "values": {"electron_mass_mₑ": 0.94, "electron_masses_by_direction_mₑ": {"in the ab plane": 1.4, "along c": 0.58}, "electron_density_of_states_mass_mₑ": 1.2, "effective_density_of_conduction_states_at_300_K_per_cm3": 3.1e+19, "conduction_bottom_at": "Γ", "distance_to_the_next_conduction_band_eV": 1.46, "hole_mass_mₑ": 5.3, "hole_masses_by_direction_mₑ": {"in the ab plane": 4.0, "along c": 13}, "hole_density_of_states_mass_mₑ": 8.2, "effective_density_of_valence_states_at_300_K_per_cm3": 5.9e+20, "valence_top_at": "Z", "distance_to_the_next_valence_band_eV": 0.0}, "ground_state": {"method": "r²SCAN+rVV10", "program": "dft", "energy_above_hull_meV_per_atom": 0, "magnetic_order": "none"}, "notes_on_the_results": {"notes": ["Two bands meet at the valence top, to within 5 meV."], "on_the_method": {"known_error": "We have no test on bands as narrow as its holes', whose masses depend strongly on the functional, and whose real carriers often hop as small polarons."}}, "run_times": {"this_property": ["r²SCAN+rVV10 single point with band energies, 2 runs (9 atoms, 36 k-points): 37 s (bands at 30 k-points) and 45 s (bands at 34 k-points) on 4 vCPUs (Intel Xeon).", "r²SCAN+rVV10 single point with band energies, 4 runs (9 atoms, 36 k-points): from 8 s (bands at 139 k-points) to 13 s (bands at 320 k-points) on 16 vCPUs (AMD EPYC), summing to 42 s.", "BoltzTraP2, band interpolation and Boltzmann transport (9 atoms, 3 bands, 374 irreducible k-points): 8 s on 4 vCPUs (Intel Xeon).", "Together these used 17 vCPU-minutes."]}}